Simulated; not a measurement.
{"material": "Fm-3m NiO(100) on F-43m BeTe(100)", "family": "junctions of semiconductors and insulators", "design": {"substrate": "BeTe", "film": "NiO", "fit": 1}, "method": "One abrupt interface between two stoichiometric slabs in vacuum, at 0 K, with the film strained to the substrate. Indices are on the axes of each space group's standard setting. Each crystal was relaxed beforehand in r²SCAN+rVV10 in VASP. The learned potential PET-MAD ranked its faces and endings, and with D3 chose the arrangement, and but for magnetic metals and some other magnets set the film's thinning and inner displacements and each slab's far face, which DFT holds as they are. r²SCAN+rVV10 in our DFT code (PAW, 480 eV, dipole correction) relaxed up to 6 Å on each side of the interface, and the same atoms of each slab alone, for up to three pairs of endings. The values are those of the pair with the highest work of separation less the cost of its two cuts, which is the potential's less what the bare slabs gain in DFT. Band edges are those of the unstrained bulk crystals in HSE06, plus any spin–orbit shift from r²SCAN in VASP, lined up by the atoms' potentials in each slab's middle, and followed to the interface along any field there.", "check_against_measurements": {"summary": "The valence offsets were compared with published measurements on 103 pairs, whatever face was measured, and the conduction offsets on 40, many of them derived from measured gaps. They were 0.91 and 0.93 eV off (root mean square). Half of the valence offsets were within 0.38 eV, but 19 missed by over 1 eV, and the worst by 3.9 eV. Sorted afterwards, those with a face that is said to be made neutral by a partly filled plane, or with a warning of a field, did no better than predicting no change, and those with a gap of over 6 eV were about 1.2 eV off. The work and the dipole are unchecked. About a fifth of the library was added after this comparison: most of its magnets, ordered alloys and semimetals, every crystal of over 24 atoms, and those with Pr, Nd or a noble gas.", "properties": {"valence offset": {"bar": "missed, with a mean error in a change of 0.92 eV, against a bar of 0.35 and 1.76 for predicting no change", "least_change_taken_as_resolved": "0.95 eV"}, "conduction offset": {"bar": "missed, with a mean error in a change of 0.70 eV, against a bar of 0.35 and 1.42 for predicting no change", "least_change_taken_as_resolved": "0.95 eV"}}}, "known_limit": "Our DFT code often warns that a k-mesh, which is shifted off Γ, lacks the crystal's symmetry. For 107 bulk crystals with that warning, the HSE06 gaps were within 0.1 eV of VASP's. Its effect on the slabs is untested.", "warnings": ["HSE06 can miss a magnet's gap by over 1 eV. It makes those of iron(III)'s and chromium(III)'s oxides too wide, and those of manganese(II)'s compounds too narrow.", "Nothing tests how far the two crystals would react in time, or whether this interface could be grown. Other faces, endings or oxygen contents can give very different values."], "caution": "Some of these results are doubtful; see the notes after them.", "substrate": {"formula": "BeTe", "space_group": "F-43m", "lattice_lengths_A": [5.645, 5.645, 5.645], "face": "(100)", "cells_in_the_ending": 2, "outer_planes_before_relaxing": "Be, Te₂ at 1.4 Å, Be₂ at 2.8 Å", "on_the_relaxed_bare_face": "each element's outermost atom lies at a depth of 0.0 Å for Te and 0.6 Å for Be", "hse06_gap_eV": 2.38, "r2scan_rvv10_gap_without_spin_orbit_coupling_eV": 2.3, "spin_orbit_coupling_included": true, "bare_ionisation_energy_eV": 5.87, "bare_electron_affinity_eV": 3.48}, "film": {"formula": "NiO", "space_group": "Fm-3m", "lattice_lengths_A": [4.149, 4.149, 4.149], "face": "(100)", "cells_in_the_ending": 1, "outer_planes_before_relaxing": "Ni₂O₂, Ni₂O₂ at 2.1 Å", "on_the_relaxed_bare_face": "each element's outermost atom lies at a depth of 0.0 Å for O and 0.0 Å for Ni", "space_group_note": "The group is that without the spins. The cell was relaxed in a magnetic order of lower symmetry.", "note": "The lattice lengths are the unstrained crystal's, and the bare levels the strained film's.", "hse06_gap_eV": 4.63, "r2scan_rvv10_gap_without_spin_orbit_coupling_eV": 2.4, "spin_orbit_coupling_included": false, "bare_ionisation_energy_eV": 5.99, "bare_electron_affinity_eV": 1.36}, "fit": "2 cells of NiO(100) on 2 of BeTe(100), with [011] along [001], in 31.9 Å² and 100 atoms; the film is strained by −3.7% and −3.9% in the plane and +2.2% along its normal", "values": {"valence_offset_eV": -2.11, "conduction_offset_eV": 0.13, "work_of_separation_J_per_m2": 1.47, "shortest_distance_across_A": 1.53, "interface_dipole_eV": -1.99, "alignment": "between types I and II, as the two conduction edges are nearly level"}, "standard_errors": {}, "definitions": {"valence_offset_eV": "The film's valence edge less the substrate's.", "conduction_offset_eV": "The film's conduction edge less the substrate's.", "work_of_separation_J_per_m2": "The energy to part the interface into two relaxed slabs, with the film still strained.", "shortest_distance_across_A": "The shortest distance between an atom of the substrate and one of the film.", "interface_dipole_eV": "How far joining raises the film's levels against the substrate's, from where a common vacuum level puts them."}, "search": ["the learned potential PET-MAD, with D3's dispersion, relaxed 32 placings of 2 pairs of endings, and has a work of separation of 1.18 J/m² for this one", "BeTe(100) is made neutral by a partly filled outer plane, and ends, before relaxing and in 2 cells of its face, in Be, Te₂ at 1.4 Å, Be₂ at 2.8 Å", "NiO ends, before relaxing and in one cell of its face, in Ni₂O₂, Ni₂O₂ at 2.1 Å", "the potential has no spin, and was given Mg in place of Ni"], "other_endings": ["in the same DFT with BeTe ending in Te, Be₂ at 1.4 Å, Te₂ at 2.8 Å, which ranks 1.23 J/m² behind: valence offset +0.34 eV, conduction offset +2.59 eV, dipole −0.07 eV and work of separation 0.30 J/m², with a bare ionisation energy of 6.40 eV for BeTe and Ni–Te nearest across (its joined cell's furthest atom, of Be, moved 0.55 Å)"], "bonding": "shortest distance across 1.53 Å (O–Be, the film's atom first); contacts within 1.17 times their covalent radii and 0.7 Å of both atoms' shortest: O–Be 3.1 per nm² at 1.53 Å, Ni–Te 6.3 per nm² at 2.82–2.83 Å", "magnetism": ["bulk NiO is antiferromagnetic, with 1.6 µB on Ni, which came lowest from 3 collinear starts in VASP's r²SCAN before it was relaxed, by 170 meV for each magnetic atom; longer and non-collinear orders weren't tried, and the real crystal's may differ", "in our DFT code's spheres, which differ from VASP's, its magnetic atoms nearest the interface have 1.5 µB on Ni, against 1.5 µB on Ni at the bare face; inside the slab they have 1.5 µB on Ni", "NiO's cells are counted as magnetic ones, and its slab's moments needn't cancel", "with spins started as in the bulk, the joined cell has 0.0 µB, and its parts 0.0"], "moments_of_the_structures_atoms_bohr_magnetons": [0.0, -0.0, -0.0, 0.0, -0.0, 0.0, -0.0, -0.0, 0.0, 0.0, -0.0, 0.0, -0.0, 0.0, -0.0, -0.0, 0.0, 0.0, -0.0, 0.0, -0.0, 0.0, -0.0, -0.0, 0.0, 0.03, -0.03, -0.0, 1.53, 0.06, -1.53, -0.06, 1.54, -0.03, -1.54, 0.03, 1.53, -0.0, -1.53, 0.0, 1.54, -0.0, -1.54, 0.0, 1.54, -0.0, -1.53, 0.0, 1.54, 0.0, -1.54, 0.0, 1.53, -0.01, -1.54, 0.01, 1.54, -0.01, -1.54, -0.04, 1.51, -0.07, -1.51, 0.06, 1.53, 0.06, -1.53, -0.06, 1.54, -0.03, -1.54, 0.03, 1.53, -0.0, -1.53, 0.0, 1.54, -0.0, -1.54, 0.0, 1.53, 0.0, -1.54, 0.0, 1.53, -0.0, -1.54, -0.0, 1.53, -0.01, -1.53, -0.03, 1.54, 0.04, -1.51, 0.01, 1.5, -0.01, -1.51, 0.07], "structure": {"cell_A": [[3.992, 3.992, 0.0], [-3.992, 3.992, 0.0], [0.0, 0.0, 50.4]], "symbols": "Be Te Te Be Be Te Te Be Be Te Te Be Be Te Te Be Be Te Te Be Be Te Te Be Be Te Te Be Ni O Ni O Ni O Ni O Ni O Ni O Ni O Ni O Ni O Ni O Ni O Ni O Ni O Ni O Ni O Ni O Ni O Ni O Ni O Ni O Ni O Ni O Ni O Ni O Ni O Ni O Ni O Ni O Ni O Ni O Ni O Ni O Ni O Ni O Ni O Ni O", "substrate_atoms": 28, "positions_from_the_learned_potential_A": [[-1.92, 5.99, 6.79], [-1.99, 3.79, 6.55], [2.0, 4.19, 6.55], [0.0, 0.01, 8.01], [0.0, 3.98, 8.01], [-0.01, 5.99, 9.46], [0.01, 2.0, 9.47], [2.0, 2.0, 10.87], [-2.0, 2.0, 10.87], [-2.0, 3.99, 12.28], [2.0, 3.99, 12.28], [0.0, 0.0, 13.69], [-0.0, 3.99, 13.69], [-0.0, 5.99, 15.1], [-0.0, 2.0, 15.1], [2.0, 2.0, 16.51], [-2.0, 2.0, 16.51], [-2.0, 3.99, 17.92], [2.0, 3.99, 17.92], [-0.0, 7.98, 19.33], [-0.0, 3.99, 19.32], [-0.0, 5.98, 20.73], [-0.0, 2.0, 20.73], [-2.0, 5.98, 22.13], [1.99, 5.98, 22.13], [-2.09, 3.98, 23.55], [2.1, 3.98, 23.55], [0.0, 3.98, 24.59], [-2.0, 3.97, 43.85], [1.99, 5.97, 43.85], [-0.01, 1.98, 43.85], [-0.01, 7.96, 43.85], [1.99, 5.97, 41.7], [-0.01, 1.98, 41.68], [-0.01, 7.97, 41.7], [-2.0, 3.97, 41.68], [-0.01, 1.98, 39.55], [-0.01, 7.97, 39.53], [-2.0, 3.98, 39.55], [1.99, 5.97, 39.53], [-0.01, 7.97, 37.39], [-2.0, 3.98, 37.39], [1.99, 5.97, 37.39], [-0.01, 1.98, 37.39], [-2.0, 3.97, 35.27], [1.99, 5.97, 35.27], [-0.0, 1.98, 35.27], [-0.0, 7.96, 35.27], [2.0, 5.97, 33.15], [0.0, 1.97, 33.15], [0.0, 7.96, 33.15], [-1.99, 3.97, 33.15], [0.0, 1.97, 31.0], [0.0, 7.96, 31.0], [-2.0, 3.97, 30.99], [2.0, 5.97, 31.01], [0.0, 7.96, 28.81], [-1.97, 3.97, 28.86], [2.0, 5.96, 28.8], [0.0, 2.0, 28.83], [-2.06, 3.97, 26.47], [2.0, 5.97, 26.72], [-0.0, 1.94, 26.69], [-0.0, 7.96, 26.76], [-0.01, 5.97, 43.85], [-0.01, 3.97, 43.85], [1.99, 3.97, 43.85], [-2.0, 5.97, 43.85], [-0.01, 3.97, 41.7], [1.99, 3.97, 41.68], [-2.0, 5.97, 41.7], [-0.01, 5.97, 41.68], [1.99, 3.98, 39.55], [-2.0, 5.97, 39.53], [-0.01, 5.97, 39.55], [-0.01, 3.98, 39.53], [-2.0, 5.97, 37.39], [-0.01, 5.97, 37.39], [-0.01, 3.98, 37.39], [1.99, 3.98, 37.39], [-0.0, 5.97, 35.27], [-0.0, 3.97, 35.27], [1.99, 3.97, 35.27], [-2.0, 5.97, 35.27], [0.0, 3.97, 33.15], [2.0, 3.97, 33.15], [-1.99, 5.97, 33.15], [0.0, 5.97, 33.15], [2.0, 3.97, 30.99], [-2.0, 5.97, 31.01], [0.0, 5.97, 31.0], [0.0, 3.97, 31.03], [-2.0, 5.96, 28.8], [0.0, 5.94, 28.83], [-0.0, 3.97, 28.98], [1.97, 3.97, 28.86], [-0.0, 6.0, 26.69], [-0.0, 3.97, 26.16], [2.05, 3.97, 26.47], [-2.0, 5.97, 26.72]], "relaxed_positions_A": [[-1.92, 5.99, 6.79], [-1.99, 3.79, 6.55], [2.0, 4.19, 6.55], [0.0, 0.01, 8.01], [0.0, 3.98, 8.01], [-0.01, 5.99, 9.46], [0.01, 2.0, 9.47], [2.0, 2.0, 10.87], [-2.0, 2.0, 10.87], [-2.0, 3.99, 12.28], [2.0, 3.99, 12.28], [0.0, 0.0, 13.69], [0.0, 3.99, 13.69], [0.0, 5.99, 15.1], [0.0, 2.0, 15.1], [2.0, 2.0, 16.51], [-2.0, 2.0, 16.51], [-2.0, 3.99, 17.92], [2.0, 3.99, 17.92], [0.0, 7.98, 19.36], [0.0, 3.99, 19.35], [0.0, 5.97, 20.78], [0.0, 2.0, 20.78], [-1.99, 5.98, 22.21], [2.0, 5.98, 22.21], [-2.11, 3.98, 23.64], [2.11, 3.98, 23.64], [0.0, 3.97, 24.68], [-2.01, 3.98, 43.75], [1.98, 5.98, 43.76], [-0.02, 1.99, 43.75], [-0.02, 7.98, 43.76], [1.98, 5.98, 41.6], [-0.02, 1.99, 41.58], [-0.02, 7.98, 41.6], [-2.01, 3.99, 41.58], [-0.02, 1.99, 39.46], [-0.02, 7.98, 39.44], [-2.01, 3.99, 39.46], [1.98, 5.98, 39.44], [-0.02, 7.98, 37.3], [-2.01, 3.99, 37.3], [1.98, 5.98, 37.3], [-0.02, 1.99, 37.3], [-2.01, 3.98, 35.18], [1.98, 5.98, 35.18], [-0.01, 1.99, 35.18], [-0.01, 7.98, 35.18], [1.98, 5.98, 33.06], [-0.01, 1.99, 33.06], [-0.01, 7.97, 33.06], [-2.01, 3.98, 33.06], [-0.0, 1.98, 30.93], [-0.01, 7.97, 30.93], [-2.0, 3.97, 30.92], [1.99, 5.97, 30.94], [0.0, 7.96, 28.82], [-1.97, 3.97, 28.8], [1.99, 5.96, 28.76], [-0.0, 2.0, 28.79], [-2.05, 3.97, 26.47], [2.0, 5.97, 26.71], [0.01, 1.95, 26.71], [0.0, 7.96, 26.82], [-0.02, 5.98, 43.75], [-0.02, 3.98, 43.76], [1.98, 3.98, 43.75], [-2.01, 5.98, 43.76], [-0.02, 3.99, 41.6], [1.98, 3.99, 41.58], [-2.01, 5.98, 41.6], [-0.02, 5.98, 41.58], [1.98, 3.99, 39.46], [-2.01, 5.98, 39.44], [-0.02, 5.98, 39.46], [-0.02, 3.99, 39.44], [-2.01, 5.98, 37.3], [-0.02, 5.98, 37.3], [-0.02, 3.99, 37.3], [1.98, 3.99, 37.3], [-0.01, 5.98, 35.18], [-0.01, 3.98, 35.18], [1.98, 3.98, 35.18], [-2.01, 5.98, 35.18], [-0.01, 3.98, 33.06], [1.98, 3.98, 33.06], [-2.01, 5.98, 33.06], [-0.01, 5.98, 33.06], [1.99, 3.97, 30.92], [-2.0, 5.97, 30.94], [-0.01, 5.97, 30.93], [-0.01, 3.98, 30.95], [-1.99, 5.96, 28.77], [-0.0, 5.94, 28.78], [0.0, 3.96, 28.87], [1.97, 3.97, 28.8], [0.01, 5.99, 26.7], [0.0, 3.97, 26.21], [2.06, 3.97, 26.46], [-1.99, 5.97, 26.71]], "largest_force_eV_per_A": 0.074}, "notes_on_the_results": {"warnings": ["BeTe's bare levels, and so the dipole, are those of its partly filled plane, and may be far from a real surface's. So may the line-up, where the crystals hardly bond.", "Alone, the slab of BeTe has rearranged, moving an atom of Be by 1.9 Å. Its bare levels are that slab's, and the work is measured against it."]}, "run_times": ["structure search with the learned potential PET-MAD and D3 (100 atoms): 172 s on 16 vCPUs (AMD EPYC).", "r²SCAN+rVV10 potentials and edges of a bulk crystal in our DFT code, 2 runs (2 to 4 atoms): 4 to 7 s each on 16 vCPUs (AMD EPYC).", "HSE06 band edges of a bulk crystal in our DFT code, 2 runs (2 to 4 atoms): 6 to 9 s each on 16 vCPUs (AMD EPYC, Intel Xeon).", "r²SCAN+rVV10 relaxation of a slab in our DFT code, 5 runs (28 to 100 atoms): 48 to 1,351 s each on 16 vCPUs (AMD EPYC, Intel Xeon).", "r²SCAN+rVV10 single point of a slab in our DFT code, 5 runs (28 to 100 atoms): 15 to 476 s each on 16 vCPUs (AMD EPYC, Intel Xeon)."]}